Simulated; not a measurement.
{"material": "P4₂/mnm CrO₂(100) on P2₁/c Pb₂O₃(10-1)", "family": "metals on semiconductors and insulators", "design": {"substrate": "Pb2O3", "film": "CrO2", "fit": 1}, "method": "One abrupt interface between two stoichiometric slabs in vacuum, at 0 K, with the film strained to the substrate. Indices are on the axes of each space group's standard setting. Each crystal was relaxed beforehand in r²SCAN+rVV10 in VASP. The learned potential PET-MAD ranked its faces and endings, and with D3 chose the arrangement, and but for magnetic metals and some other magnets set the film's thinning and inner displacements and each slab's far face, which DFT holds as they are. r²SCAN+rVV10 in our DFT code (PAW, 480 eV, dipole correction) relaxed up to 6 Å on each side of the interface, and the same atoms of each slab alone, for up to three pairs of endings. The values are those of the pair with the highest work of separation less the cost of its two cuts, which is the potential's less what the bare slabs gain in DFT. Band edges are those of the unstrained bulk crystals in HSE06, plus any spin–orbit shift from r²SCAN in VASP, lined up by the atoms' potentials in each slab's middle, and followed to the interface along any field there.", "check_against_measurements": {"summary": "The barriers were compared with published measurements on 249 pairs, whatever face was measured and with a pair's two barriers related by its measured gap, and were 0.45 eV off for electrons and 0.53 for holes (root mean square), with the largest misses on wide gaps. Their differences between two substrates under one metal beat predicting none, though for electrons only narrowly without the gaps of over 5 eV, but those between two metals on one substrate didn't: they were 0.44 eV off against 0.38, though 70% of those measured at 0.2 eV or more had the right sign. The works were compared with those of 62 pairs, mostly from liquid drops on ceramics or glass and then raised by 28% (the median by which the solid metals' calculated surface energies exceed their liquids' measured surface tensions), and were 0.76 J/m² too high on average, most of all on nitrides, SiC and diamond, and their differences were worse than predicting none (1.04 against 0.54 J/m²). The dipole is unchecked. Where two metals' barriers were calculated to differ by 0.65 eV or more, the measured difference was typically a third of that, so a ranking of metals is the calculation's, and may not hold in real contacts. The 25 electron barriers that were calculated at 0.6 eV or less, with 1.5 eV or more for holes, were 0.5 eV too low on average. About a fifth of the library was added after this comparison: most of its magnets, ordered alloys and semimetals, every crystal of over 24 atoms, and those with Pr, Nd or a noble gas. Eleven electron barriers with those metals, seven of them Cr's, were then 0.77 eV off, or 0.43 without Cr on BN, which was 2.2 eV too low. Three more were stopped unfinished.", "properties": {"electron barrier": {"bar": "missed, with an error in a change of substrate of 0.63 eV, against a bar of 0.40 and 1.31 for predicting no change", "least_change_taken_as_resolved": "0.65 eV"}, "hole barrier": {"bar": "missed, with an error in a change of substrate of 0.80 eV, against a bar of 0.40 and 1.71 for predicting no change", "least_change_taken_as_resolved": "0.8 eV"}}, "failed": {"a barrier's change between two metals on one substrate": "an error of 0.44 eV, against a bar of 0.40 and 0.38 for predicting no change", "work of separation": "an error in a change of 1.04 J/m², against a bar of 0.45 and 0.54 for predicting no change"}}, "known_limit": "Against measurements of liquid metals on crystals with a gap, this method's works of separation did worse than predicting no change. They are those of ideal, clean faces, and can be many times the measured ones, above all on diamond, SiC and nitrides.", "warnings": ["r²SCAN often makes a magnetic metal's moments too large, as it may CrO₂'s.", "Nothing tests how far the two crystals would react in time, or whether this interface could be grown. Other faces, endings or oxygen contents can give very different values."], "caution": "Some of these results are doubtful; see the notes after them.", "substrate": {"formula": "Pb2O3", "space_group": "P2_1/c", "lattice_lengths_A": [7.562, 5.659, 7.824], "face": "(10-1)", "cells_in_the_ending": 1, "outer_planes_before_relaxing": "O, O₂ at 0.5 Å, Pb₂ at 1.1 Å, Pb₂ at 1.5 Å", "on_the_relaxed_bare_face": "each element's outermost atom lies at a depth of 0.0 Å for O and 0.9 Å for Pb", "hse06_gap_eV": 1.99, "r2scan_rvv10_gap_without_spin_orbit_coupling_eV": 1.41, "spin_orbit_coupling_included": true, "bare_ionisation_energy_eV": 6.59, "bare_electron_affinity_eV": 4.6}, "film": {"formula": "CrO2", "space_group": "P4_2/mnm", "lattice_lengths_A": [4.406, 4.406, 2.914], "face": "(100)", "cells_in_the_ending": 1, "outer_planes_before_relaxing": "O, Cr at 0.9 Å, O at 1.7 Å, O at 2.2 Å", "on_the_relaxed_bare_face": "each element's outermost atom lies at a depth of 0.0 Å for O and 1.0 Å for Cr", "note": "The lattice lengths are the unstrained crystal's, and the bare levels the strained film's.", "bare_work_function_eV": 6.51}, "fit": "4 cells of CrO₂(100) on 1 of Pb₂O₃(10-1), with [001] along [010], in 48.0 Å² and 142 atoms; the film is strained by −2.9% and −3.7% in the plane and +3.6% along its normal", "values": {"electron_barrier_eV": 0.68, "hole_barrier_eV": 1.3, "work_of_separation_J_per_m2": 1.07, "shortest_distance_across_A": 1.71, "interface_dipole_eV": 1.22}, "standard_errors": {}, "definitions": {"electron_barrier_eV": "The substrate's conduction edge less the Fermi level.", "hole_barrier_eV": "The Fermi level less the substrate's valence edge.", "work_of_separation_J_per_m2": "The energy to part the interface into two relaxed slabs, with the film still strained.", "shortest_distance_across_A": "The shortest distance between an atom of the substrate and one of the film.", "interface_dipole_eV": "How far joining raises the film's levels against the substrate's, from where a common vacuum level puts them."}, "search": ["the learned potential PET-MAD, with D3's dispersion, relaxed 32 placings, and has a work of separation of 1.85 J/m² for this one", "Pb₂O₃ ends, before relaxing and in one cell of its face, in O, O₂ at 0.5 Å, Pb₂ at 1.1 Å, Pb₂ at 1.5 Å", "CrO₂ ends, before relaxing and in one cell of its face, in O, Cr at 0.9 Å, O at 1.7 Å, O at 2.2 Å", "the potential has no spin, and was given V in place of Cr", "in the search, magnetic CrO₂ kept its bulk's structure throughout"], "other_endings": [], "bonding": "shortest distance across 1.71 Å (Cr–O, the film's atom first); contacts within 1.17 times their covalent radii and 0.7 Å of both atoms' shortest: Cr–O 6.2 per nm² at 1.71–1.77 Å, O–Pb 4.2 per nm² at 2.24–2.44 Å", "magnetism": ["bulk CrO₂ is ferromagnetic, with 2.3 µB on Cr and 2.0 µB for each formula unit, which came lowest from 7 collinear starts in VASP's r²SCAN before it was relaxed, by 91 meV for each magnetic atom; longer and non-collinear orders weren't tried, and the real crystal's may differ", "in our DFT code's spheres, which differ from VASP's, its magnetic atoms nearest the interface have 1.3 to 1.5 µB on Cr, against 1.5 µB on Cr at the bare face; inside the slab they have 1.8 µB on Cr", "with spins started as in the bulk, the joined cell has 46.0 µB, and its parts 48.0"], "moments_of_the_structures_atoms_bohr_magnetons": [0.0, 0.0, -0.0, -0.0, -0.0, -0.0, 0.0, -0.0, -0.0, 0.0, 0.0, -0.0, -0.0, 0.0, -0.0, -0.0, 0.0, -0.0, -0.0, -0.0, -0.0, -0.0, -0.0, -0.0, -0.0, 0.0, 0.0, -0.0, -0.0, -0.0, 0.0, -0.0, 0.0, -0.0, -0.0, 0.0, -0.0, 0.0, -0.0, 0.0, 0.0, -0.0, -0.0, 0.0, 0.0, -0.0, -0.0, 0.0, -0.0, -0.0, -0.0, 0.0, -0.0, 0.0, 0.0, -0.0, -0.0, -0.02, -0.01, -0.04, -0.03, -0.01, 0.0, -0.01, -0.03, 0.01, -0.0, -0.13, -0.08, -0.09, -0.22, 1.87, -0.08, -0.09, 1.82, -0.1, -0.1, 1.81, -0.1, -0.08, 1.79, -0.09, -0.11, 1.76, -0.09, -0.08, 1.38, -0.04, -0.22, 1.87, -0.08, -0.09, 1.81, -0.1, -0.09, 1.82, -0.09, -0.1, 1.8, -0.1, -0.09, 1.78, -0.12, -0.08, 1.31, -0.07, -0.22, 1.87, -0.08, -0.09, 1.82, -0.1, -0.09, 1.81, -0.09, -0.09, 1.76, -0.1, -0.08, 1.81, -0.1, -0.11, 1.38, -0.07, -0.22, 1.87, -0.08, -0.09, 1.82, -0.1, -0.1, 1.82, -0.09, -0.1, 1.8, -0.1, -0.11, 1.77, -0.13, -0.08, 1.47, -0.12], "structure": {"cell_A": [[5.659, 0.0, 0.0], [0.0, 8.49, 0.0], [0.0, 0.0, 50.4]], "symbols": "O O O Pb Pb Pb Pb O O O O O O Pb Pb Pb Pb O O O O O O Pb Pb Pb Pb O O O O O O Pb Pb Pb Pb O O O O O O Pb Pb Pb Pb O O O O O O Pb Pb Pb Pb O O O O O O Pb Pb Pb Pb O O O O Cr O O Cr O O Cr O O Cr O O Cr O O Cr O O Cr O O Cr O O Cr O O Cr O O Cr O O Cr O O Cr O O Cr O O Cr O O Cr O O Cr O O Cr O O Cr O O Cr O O Cr O O Cr O O Cr O O Cr O", "substrate_atoms": 70, "positions_from_the_learned_potential_A": [[2.23, 5.74, 7.44], [4.98, 4.03, 7.67], [2.04, 2.29, 7.99], [4.13, 1.86, 8.39], [4.07, 5.79, 8.46], [1.28, 4.14, 8.56], [1.31, 7.99, 8.54], [3.53, 7.78, 9.06], [0.3, 6.04, 9.46], [3.04, 4.65, 9.96], [0.34, 3.17, 10.35], [3.41, 1.76, 10.71], [0.76, 0.1, 10.83], [4.25, 8.08, 11.41], [4.23, 3.64, 11.52], [1.45, 1.86, 11.78], [1.47, 5.86, 11.86], [4.93, 5.43, 12.37], [2.31, 3.71, 12.56], [5.28, 2.35, 12.98], [2.45, 0.83, 13.52], [5.14, 7.97, 13.94], [2.11, 6.28, 14.19], [4.3, 5.81, 14.65], [4.27, 1.36, 14.67], [1.39, 8.08, 15.03], [1.36, 3.63, 15.06], [3.55, 3.16, 15.52], [0.52, 1.46, 15.76], [3.21, 0.11, 16.18], [0.38, 7.08, 16.73], [3.35, 5.73, 17.15], [0.72, 4.04, 17.4], [4.19, 3.57, 17.85], [4.22, 7.61, 17.88], [1.44, 5.84, 18.24], [1.47, 1.39, 18.27], [4.94, 0.91, 18.72], [2.31, 7.71, 18.97], [5.28, 6.36, 19.39], [2.45, 4.84, 19.94], [5.14, 3.49, 20.36], [2.11, 1.8, 20.6], [4.3, 1.32, 21.06], [4.27, 5.36, 21.09], [1.39, 3.6, 21.44], [1.36, 7.64, 21.47], [3.55, 7.16, 21.93], [0.52, 5.47, 22.18], [3.21, 4.12, 22.59], [0.38, 2.6, 23.14], [3.35, 1.25, 23.56], [0.73, 7.95, 23.86], [4.16, 7.58, 24.22], [4.24, 3.14, 24.28], [1.44, 1.34, 24.66], [1.41, 5.54, 24.48], [4.91, 5.03, 25.04], [2.47, 3.14, 25.6], [5.38, 1.99, 25.76], [2.16, 0.32, 26.49], [5.05, 7.36, 26.86], [2.06, 5.74, 27.0], [4.25, 5.32, 27.31], [4.14, 0.93, 27.51], [1.27, 7.51, 27.93], [1.36, 3.45, 27.63], [2.72, 4.18, 29.41], [5.55, 8.43, 29.37], [2.71, 8.41, 29.34], [5.54, 8.32, 42.96], [1.3, 7.49, 42.06], [5.54, 6.65, 41.15], [1.3, 0.28, 40.67], [5.54, 1.12, 39.77], [1.3, 6.2, 38.87], [5.54, 8.32, 38.39], [1.3, 7.49, 37.49], [5.54, 6.65, 36.59], [1.3, 0.28, 36.11], [5.54, 1.12, 35.21], [1.3, 6.2, 34.31], [5.54, 8.32, 33.83], [1.3, 7.49, 32.93], [5.54, 6.65, 32.02], [1.3, 0.28, 31.54], [5.54, 1.12, 30.64], [1.3, 6.2, 29.74], [5.54, 4.08, 42.96], [1.3, 3.24, 42.06], [5.54, 2.4, 41.15], [1.3, 4.53, 40.67], [5.54, 5.36, 39.77], [1.3, 1.96, 38.87], [5.54, 4.08, 38.39], [1.3, 3.24, 37.49], [5.54, 2.4, 36.59], [1.3, 4.53, 36.11], [5.54, 5.36, 35.21], [1.3, 1.96, 34.31], [5.54, 4.08, 33.83], [1.3, 3.24, 32.93], [5.54, 2.4, 32.02], [1.3, 4.53, 31.54], [5.54, 5.36, 30.64], [1.3, 1.96, 29.74], [2.71, 8.32, 42.96], [4.12, 7.49, 42.06], [2.71, 6.65, 41.15], [4.12, 0.28, 40.67], [2.71, 1.12, 39.77], [4.12, 6.2, 38.87], [2.71, 8.32, 38.39], [4.12, 7.49, 37.49], [2.71, 6.65, 36.59], [4.12, 0.28, 36.11], [2.71, 1.12, 35.21], [4.12, 6.2, 34.31], [2.71, 8.32, 33.83], [4.12, 7.49, 32.93], [2.71, 6.65, 32.02], [4.12, 0.28, 31.54], [2.71, 1.12, 30.64], [4.12, 6.2, 29.74], [2.71, 4.08, 42.96], [4.12, 3.24, 42.06], [2.71, 2.4, 41.15], [4.12, 4.53, 40.67], [2.71, 5.36, 39.77], [4.12, 1.96, 38.87], [2.71, 4.08, 38.39], [4.12, 3.24, 37.49], [2.71, 2.4, 36.59], [4.12, 4.53, 36.11], [2.71, 5.36, 35.21], [4.12, 1.96, 34.31], [2.71, 4.08, 33.83], [4.12, 3.24, 32.93], [2.71, 2.4, 32.02], [4.12, 4.53, 31.54], [2.71, 5.36, 30.64], [4.12, 1.96, 29.74]], "relaxed_positions_A": [[2.23, 5.74, 7.44], [4.98, 4.03, 7.67], [2.04, 2.29, 7.99], [4.13, 1.86, 8.39], [4.07, 5.79, 8.46], [1.28, 4.14, 8.56], [1.31, 7.99, 8.54], [3.53, 7.78, 9.06], [0.3, 6.04, 9.46], [3.04, 4.65, 9.96], [0.34, 3.17, 10.35], [3.41, 1.76, 10.71], [0.76, 0.1, 10.83], [4.25, 8.08, 11.41], [4.23, 3.64, 11.52], [1.45, 1.86, 11.78], [1.47, 5.86, 11.86], [4.93, 5.43, 12.37], [2.31, 3.71, 12.56], [5.28, 2.35, 12.98], [2.45, 0.83, 13.52], [5.14, 7.97, 13.94], [2.11, 6.28, 14.19], [4.3, 5.81, 14.65], [4.27, 1.36, 14.67], [1.39, 8.08, 15.03], [1.36, 3.63, 15.06], [3.55, 3.16, 15.52], [0.52, 1.46, 15.76], [3.21, 0.11, 16.18], [0.38, 7.08, 16.73], [3.35, 5.73, 17.15], [0.72, 4.04, 17.4], [4.19, 3.57, 17.85], [4.22, 7.61, 17.88], [1.44, 5.84, 18.24], [1.47, 1.39, 18.27], [4.94, 0.91, 18.72], [2.31, 7.71, 18.97], [5.28, 6.36, 19.39], [2.45, 4.84, 19.94], [5.14, 3.49, 20.36], [2.11, 1.8, 20.6], [4.3, 1.32, 21.06], [4.27, 5.36, 21.09], [1.39, 3.6, 21.44], [1.36, 7.64, 21.47], [3.55, 7.16, 21.93], [0.52, 5.47, 22.18], [3.21, 4.12, 22.59], [0.38, 2.6, 23.14], [3.35, 1.25, 23.56], [0.73, 7.99, 23.81], [4.22, 7.59, 24.28], [4.23, 3.13, 24.29], [1.44, 1.34, 24.67], [1.48, 5.43, 24.56], [4.95, 4.98, 25.02], [2.39, 3.21, 25.51], [5.31, 1.9, 25.71], [2.15, 0.36, 26.49], [5.03, 7.42, 26.82], [2.09, 5.77, 26.93], [4.26, 5.36, 27.34], [4.12, 1.0, 27.55], [1.27, 7.48, 27.92], [1.27, 3.4, 27.81], [2.9, 4.13, 29.13], [5.61, 8.61, 29.15], [2.78, 8.44, 29.19], [5.61, 8.35, 42.93], [1.36, 7.51, 42.03], [5.61, 6.67, 41.13], [1.36, 0.3, 40.65], [5.61, 1.14, 39.75], [1.36, 6.22, 38.84], [5.61, 8.35, 38.36], [1.36, 7.51, 37.46], [5.61, 6.67, 36.56], [1.36, 0.3, 36.08], [5.61, 1.15, 35.19], [1.37, 6.3, 34.33], [5.61, 8.43, 33.76], [1.41, 7.56, 32.91], [5.6, 6.63, 32.09], [1.35, 0.23, 31.48], [5.58, 1.14, 30.59], [1.21, 6.02, 29.63], [5.61, 4.1, 42.93], [1.36, 3.26, 42.03], [5.61, 2.42, 41.13], [1.36, 4.55, 40.65], [5.61, 5.39, 39.75], [1.36, 1.98, 38.84], [5.61, 4.1, 38.36], [1.36, 3.26, 37.46], [5.61, 2.42, 36.56], [1.36, 4.55, 36.08], [5.61, 5.41, 35.18], [1.37, 2.06, 34.35], [5.61, 4.18, 33.75], [1.37, 3.24, 32.91], [5.61, 2.33, 32.11], [1.34, 4.46, 31.42], [5.58, 5.52, 30.83], [1.37, 2.12, 29.89], [2.78, 8.35, 42.93], [4.19, 7.51, 42.03], [2.78, 6.67, 41.13], [4.19, 0.3, 40.65], [2.78, 1.14, 39.75], [4.19, 6.22, 38.84], [2.78, 8.35, 38.36], [4.19, 7.51, 37.46], [2.78, 6.67, 36.56], [4.19, 0.3, 36.08], [2.78, 1.18, 35.22], [4.19, 6.3, 34.33], [2.77, 8.45, 33.77], [4.15, 7.55, 32.92], [2.78, 6.61, 32.04], [4.18, 0.27, 31.48], [2.75, 1.1, 30.53], [4.26, 6.15, 29.75], [2.78, 4.1, 42.93], [4.19, 3.26, 42.03], [2.78, 2.42, 41.13], [4.19, 4.55, 40.65], [2.78, 5.39, 39.75], [4.19, 1.98, 38.84], [2.78, 4.1, 38.36], [4.19, 3.26, 37.46], [2.78, 2.42, 36.56], [4.19, 4.55, 36.08], [2.78, 5.41, 35.18], [4.19, 2.05, 34.35], [2.78, 4.18, 33.74], [4.2, 3.23, 32.92], [2.78, 2.35, 32.09], [4.23, 4.44, 31.43], [2.8, 5.21, 30.45], [4.18, 2.07, 29.86]], "largest_force_eV_per_A": 0.031}, "notes_on_the_results": {"warnings": ["The joined cell has rearranged, moving an atom of O in Pb₂O₃ by 1.8 Å, and another search could end elsewhere."]}, "run_times": ["structure search with the learned potential PET-MAD and D3 (142 atoms): 489 s on 16 vCPUs (AMD EPYC).", "r²SCAN+rVV10 potentials and edges of a bulk crystal in our DFT code (20 atoms): 25 s on 16 vCPUs (Intel Xeon).", "HSE06 band edges of a bulk crystal in our DFT code (20 atoms): 13 s on 60 vCPUs (AMD EPYC).", "r²SCAN+rVV10 relaxation of a slab in our DFT code, 4 runs (70 to 142 atoms): 57 to 3,919 s each on 16 vCPUs (AMD EPYC, Intel Xeon).", "r²SCAN+rVV10 single point of a slab in our DFT code (142 atoms): 389 s on 60 vCPUs (AMD EPYC).", "r²SCAN+rVV10 single point of a slab in our DFT code, 2 runs (70 to 72 atoms): 62 to 99 s each on 16 vCPUs (AMD EPYC)."]}